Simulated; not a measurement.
{"series": "Pairs of Sr on a site of Zr with a defect on a site of O in monoclinic ZrO2, at the charge -2", "what_changes": "the partner", "about": "These values are gathered from the members' own records, and the series may have further members that aren't given here. A pair of members is compared in the methods that have both. The methods disagree on it if two put it in opposite orders, each by more than any stated margin, and it's otherwise too close to tell if one is within that margin. Signs are counted likewise. A percentage is null where the mean size is within the margin. Agreement between methods doesn't show that they're right.", "quantities": [{"quantity": "the relaxation volume with the Fermi level tied to the valence band's edge, in Å³", "methods_and_checks": ["Plane-wave PAW DFT, from supercells' stresses, with each method on its own lattice. Against measurements, and as a share of their mean size, HSE06 missed the volumes of 12 dopants in Si, Ge, GaAs and diamond by 20% on average, the pressure shifts of 16 levels in Si, Ge, GaAs and InP by 19%, and the traceless dipoles of 6 defects in Si and diamond by 26%, with every clear sign right. Most of those levels' shifts are largely the band's own. No other host was checked, and so no oxide or nitride."], "members": [{"member": "Cl on a site of O", "HSE06": 17.9, "DD-r²SCAN": 18.6, "r²SCAN": 18.6}, {"member": "a vacancy of O", "HSE06": 9.3, "DD-r²SCAN": 10.6, "r²SCAN": 10.0}], "agreement": {"margin": 0.7, "all methods": {"on_each_member's_sign": {"agree": 2, "disagree": 0}, "on_each_pair's_order": {"agree": 1, "disagree": 0}}, "DD-r²SCAN against HSE06": {"on_each_member's_sign": {"agree": 2, "disagree": 0}, "on_each_pair's_order": {"agree": 1, "disagree": 0}, "mean_difference": 1.0, "mean_absolute_difference_as_percent_of_the_mean_size": 7.4, "mean_absolute_difference_in_changes_between_members_as_percent_of_their_mean_size": 7.0}, "r²SCAN against HSE06": {"on_each_member's_sign": {"agree": 2, "disagree": 0}, "on_each_pair's_order": {"agree": 1, "disagree": 0}, "mean_difference": 0.7, "mean_absolute_difference_as_percent_of_the_mean_size": 5.1, "mean_absolute_difference_in_changes_between_members_as_percent_of_their_mean_size": 0.0}}}]}